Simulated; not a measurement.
{"material": "I4₁/amd HfSiO₄(101) on I-4 BAsO₄(100)", "family": "junctions of semiconductors and insulators", "design": {"substrate": "BAsO4", "film": "HfSiO4", "fit": 1}, "method": "One abrupt interface between two stoichiometric slabs in vacuum, at 0 K, with the film strained to the substrate. Each crystal was relaxed beforehand in r²SCAN+rVV10 in VASP. The learned potential PET-MAD ranked its faces and endings, and with D3 chose the arrangement, and but for a ferromagnet set the film's thinning and inner displacements and each slab's far face, which DFT holds as they are. r²SCAN+rVV10 in our DFT code (PAW, 480 eV, dipole correction) relaxed up to 6 Å on each side of the interface, and the same atoms of each slab alone, for up to three pairs of endings. The values are those of the pair with the highest work of separation less what its two cuts cost in the potential. Band edges are those of the unstrained bulk crystals in HSE06, plus any spin–orbit shift from r²SCAN in VASP, lined up by the atoms' potentials in each slab's middle, and followed to the interface along any field there.", "check_against_measurements": {"summary": "The valence offsets were compared with published measurements on 103 pairs, whatever face was measured, and the conduction offsets on 40, many of them derived from measured gaps. They were 0.91 and 0.93 eV off (root mean square). Half of the valence offsets were within 0.38 eV, but 19 missed by over 1 eV, and the worst by 3.9 eV. Sorted afterwards, those with a face that is said to be made neutral by a partly filled plane, or with a warning of a field, did no better than predicting no change, and those with a gap of over 6 eV were about 1.2 eV off. The work and the dipole are unchecked. About a fifth of the library was added after this comparison: most of its magnets, ordered alloys and semimetals, every crystal of over 24 atoms, and those with Pr, Nd or a noble gas.", "properties": {"valence offset": {"bar": "missed, with a mean error in a change of 0.92 eV, against a bar of 0.35 and 1.76 for predicting no change", "least_change_taken_as_resolved": "0.95 eV"}, "conduction offset": {"bar": "missed, with a mean error in a change of 0.70 eV, against a bar of 0.35 and 1.42 for predicting no change", "least_change_taken_as_resolved": "0.95 eV"}}}, "known_limit": "An outer plane is only partly filled on BAsO₄(100) (which keeps O of a plane of O₃). Such a face's bare levels may be far from a real surface's, and so may the line-up where the crystals hardly bond. The comparison with measurements didn't count these among its partly filled polar planes. Our DFT code often warns that a k-mesh, which is shifted off Γ, lacks the crystal's symmetry. For 107 bulk crystals with that warning, the HSE06 gaps were within 0.1 eV of VASP's. Its effect on the slabs is untested.", "warnings": ["Nothing tests whether the two crystals would react, or whether this interface could be grown. Other faces, endings or oxygen contents can give very different values."], "substrate": {"formula": "BAsO4", "space_group": "I-4", "lattice_lengths_A": [4.447, 4.447, 6.805], "face": "(100)", "cells_in_the_ending": 1, "outer_planes_before_relaxing": "O, O at 0.5 Å, BAs at 1.2 Å, O₂ at 2.1 Å", "hse06_gap_eV": 6.74, "spin_orbit_coupling_included": true, "bare_ionisation_energy_eV": 11.25, "bare_electron_affinity_eV": 4.5}, "film": {"formula": "HfSiO4", "space_group": "I4_1/amd", "lattice_lengths_A": [6.557, 6.557, 5.963], "face": "(101)", "cells_in_the_ending": 1, "outer_planes_before_relaxing": "Hf, O₃ at 0.4 Å, SiO at 1.1 Å, SiO at 2.2 Å", "hse06_gap_eV": 7.29, "spin_orbit_coupling_included": true, "bare_ionisation_energy_eV": 7.14, "bare_electron_affinity_eV": -0.15}, "fit": "2 cells of HfSiO₄(101) on 2 of BAsO₄(100), with [010] along [001], in 60.5 Å² and 228 atoms; the film is strained by +3.8% and +0.4% in the plane and −1.0% along its normal", "values": {"valence_offset_eV": 4.31, "conduction_offset_eV": 4.85, "work_of_separation_J_per_m2": 0.42, "shortest_distance_across_A": 2.29, "interface_dipole_eV": 0.2, "alignment": "staggered (type II), with the lower conduction edge in BAsO₄ and the higher valence edge in HfSiO₄"}, "standard_errors": {}, "definitions": {"valence_offset_eV": "The film's valence edge less the substrate's.", "conduction_offset_eV": "The film's conduction edge less the substrate's.", "work_of_separation_J_per_m2": "The energy to part the interface into two relaxed slabs, with the film still strained.", "shortest_distance_across_A": "The shortest distance between an atom of the substrate and one of the film.", "interface_dipole_eV": "How far joining raises the film's levels against the substrate's, from where a common vacuum level puts them."}, "search": ["the learned potential PET-MAD, with D3's dispersion, relaxed 32 placings, and has a work of separation of 0.69 J/m² for this one", "BAsO₄ ends, before relaxing and in one cell of its face, in O, O at 0.5 Å, BAs at 1.2 Å, O₂ at 2.1 Å", "HfSiO₄ ends, before relaxing and in one cell of its face, in Hf, O₃ at 0.4 Å, SiO at 1.1 Å, SiO at 2.2 Å"], "other_endings": [], "bonding": "shortest distance across 2.29 Å (Hf–O, the film's atom first); contacts within 1.17 times their covalent radii and 0.7 Å of both atoms' shortest: Hf–O 3.3 per nm² at 2.29–2.51 Å", "structure": {"cell_A": [[0.0, 6.805, 0.0], [-8.894, 0.0, 0.0], [0.0, 0.0, 56.0]], "symbols": "O O B As O O O O B As O O O O B As O O O O B As O O O O B As O O O O B As O O O O B As O O O O B As O O O O B As O O O O B As O O O O B As O O O O B As O O O O B As O O O O B As O O O O B As O O O O B As O O O O B As O O O O B As O O Hf O O O O Si Si O O O O Hf Hf O O O O Si Si O O O O Hf Hf O O O O Si Si O O O O Hf Hf O O O O Si Si O O O O Hf Hf O O O O Si Si O O O O Hf Hf O O O O Si Si O O O O Hf Hf O O O O Si Si O O O O Hf Hf O O O O Si Si O O O O Hf Hf O O O O Si Si O O O O Hf Hf O O O O Si Si O O O O Hf", "substrate_atoms": 108, "positions_from_the_learned_potential_A": [[-1.49, 4.06, 6.75], [-3.52, 5.93, 7.44], [-4.31, 6.54, 8.39], [-2.17, 4.95, 7.89], [-1.15, 6.2, 8.64], [-3.75, 0.79, 9.1], [-2.9, 4.26, 9.29], [-1.25, 2.6, 9.57], [-2.23, 3.44, 10.27], [-4.48, 1.73, 10.32], [-3.24, 2.64, 11.01], [-1.5, 4.21, 11.3], [-0.73, 0.8, 11.54], [-3.45, 6.01, 11.81], [-4.45, 0.0, 12.53], [-2.22, 5.1, 12.53], [-0.99, 6.01, 13.27], [-3.71, 0.8, 13.53], [-2.96, 4.2, 13.76], [-1.23, 2.6, 14.02], [-2.22, 3.4, 14.76], [-4.45, 1.7, 14.76], [-3.22, 2.6, 15.49], [-1.49, 4.2, 15.75], [-0.73, 0.8, 15.99], [-3.46, 6.01, 16.25], [-4.45, 0.0, 16.98], [-2.22, 5.1, 16.98], [-0.99, 6.01, 17.71], [-3.71, 0.8, 17.97], [-2.96, 4.2, 18.21], [-1.23, 2.6, 18.47], [-2.22, 3.4, 19.2], [-4.45, 1.7, 19.2], [-3.22, 2.6, 19.94], [-1.49, 4.2, 20.2], [-0.73, 0.8, 20.44], [-3.46, 6.01, 20.69], [-4.46, 6.79, 21.41], [-2.23, 5.1, 21.41], [-1.0, 6.0, 22.15], [-3.71, 0.76, 22.45], [-2.99, 4.22, 22.64], [-1.23, 2.68, 22.88], [-2.24, 3.46, 23.63], [-4.39, 1.68, 23.68], [-3.19, 2.61, 24.39], [-1.55, 4.31, 24.59], [-0.78, 0.89, 24.82], [-3.42, 5.96, 25.63], [-4.66, 6.49, 25.75], [-2.14, 4.86, 26.09], [-0.93, 6.01, 26.45], [-2.45, 3.65, 27.13], [-5.94, 4.06, 6.75], [-7.97, 5.93, 7.44], [-8.76, 6.54, 8.39], [-6.61, 4.95, 7.89], [-5.6, 6.2, 8.64], [-8.19, 0.79, 9.1], [-7.35, 4.26, 9.29], [-5.69, 2.6, 9.57], [-6.68, 3.44, 10.27], [-0.03, 1.73, 10.32], [-7.69, 2.64, 11.01], [-5.95, 4.21, 11.3], [-5.18, 0.8, 11.54], [-7.9, 6.01, 11.81], [0.0, 0.0, 12.53], [-6.67, 5.1, 12.53], [-5.44, 6.01, 13.27], [-8.16, 0.8, 13.53], [-7.4, 4.2, 13.76], [-5.68, 2.6, 14.02], [-6.67, 3.4, 14.76], [0.0, 1.7, 14.76], [-7.66, 2.6, 15.49], [-5.94, 4.2, 15.75], [-5.18, 0.8, 15.99], [-7.9, 6.01, 16.25], [0.0, 0.0, 16.98], [-6.67, 5.1, 16.98], [-5.44, 6.01, 17.71], [-8.16, 0.8, 17.97], [-7.4, 4.2, 18.21], [-5.68, 2.6, 18.47], [-6.67, 3.4, 19.2], [-8.89, 1.7, 19.2], [-7.66, 2.6, 19.94], [-5.94, 4.2, 20.2], [-5.18, 0.8, 20.44], [-7.9, 6.01, 20.69], [-0.01, 6.8, 21.4], [-6.67, 5.1, 21.41], [-5.45, 6.01, 22.16], [-8.17, 0.81, 22.41], [-7.37, 4.17, 22.64], [-5.65, 2.57, 23.02], [-6.66, 3.42, 23.67], [-8.89, 1.78, 23.57], [-7.68, 2.62, 24.38], [-6.01, 4.27, 24.68], [-5.06, 0.75, 24.98], [-7.83, 6.25, 25.11], [-0.21, 6.62, 25.46], [-6.94, 4.96, 25.93], [-5.63, 5.99, 26.63], [-7.8, 4.13, 26.99], [-4.93, 3.03, 49.14], [-5.15, 0.99, 49.24], [-5.15, 5.06, 49.25], [-6.93, 3.03, 48.86], [-2.95, 3.03, 48.5], [-1.27, 3.03, 48.58], [-6.84, 3.03, 47.27], [-5.17, 3.03, 47.13], [-1.13, 3.02, 46.89], [-7.51, 1.78, 46.48], [-7.51, 4.28, 46.48], [-3.24, 3.02, 46.21], [-8.77, 3.02, 45.13], [-4.56, 4.27, 44.8], [-4.57, 1.78, 44.8], [-2.04, 3.03, 44.53], [-6.91, 3.05, 44.04], [-5.28, 3.02, 44.05], [-1.87, 3.03, 42.91], [-0.24, 3.01, 42.93], [-5.12, 3.02, 42.43], [-7.01, 5.19, 42.12], [-7.02, 0.87, 42.14], [-7.31, 3.03, 41.85], [-3.87, 3.02, 40.74], [-8.61, 4.26, 40.47], [-8.61, 1.78, 40.46], [-6.06, 3.03, 40.17], [-2.04, 3.05, 39.67], [-0.41, 3.02, 39.68], [-5.9, 3.03, 38.55], [-4.27, 3.01, 38.56], [-0.25, 3.02, 38.06], [-6.59, 1.79, 37.75], [-6.6, 4.28, 37.77], [-2.44, 3.03, 37.48], [-7.9, 3.02, 36.38], [-3.75, 4.26, 36.11], [-3.74, 1.78, 36.09], [-1.19, 3.03, 35.8], [-6.07, 3.05, 35.3], [-4.44, 3.02, 35.31], [-1.03, 3.03, 34.18], [-8.29, 3.01, 34.19], [-4.28, 3.03, 33.69], [-6.2, 5.19, 33.43], [-6.19, 0.88, 33.44], [-6.43, 3.04, 33.07], [-3.05, 3.02, 32.0], [-7.71, 4.28, 31.74], [-7.7, 1.79, 31.75], [-5.19, 2.99, 31.35], [-1.16, 3.04, 31.1], [-8.41, 3.03, 30.96], [-5.03, 2.99, 29.67], [-3.35, 2.99, 29.79], [-8.32, 3.01, 29.37], [-5.59, 1.63, 28.98], [-5.6, 4.36, 29.03], [-1.42, 3.06, 29.0], [-0.48, 6.43, 49.14], [-0.7, 4.4, 49.24], [-0.7, 1.66, 49.25], [-2.48, 6.43, 48.86], [-7.4, 6.43, 48.5], [-5.72, 6.43, 48.58], [-2.4, 6.43, 47.27], [-0.72, 6.43, 47.13], [-5.58, 6.42, 46.89], [-3.06, 5.18, 46.48], [-3.07, 0.87, 46.48], [-7.69, 6.43, 46.21], [-4.32, 6.42, 45.13], [-0.11, 0.86, 44.8], [-0.12, 5.18, 44.8], [-6.48, 6.43, 44.53], [-2.47, 6.45, 44.04], [-0.84, 6.43, 44.05], [-6.32, 6.43, 42.91], [-4.69, 6.41, 42.93], [-0.67, 6.42, 42.43], [-2.56, 1.79, 42.12], [-2.58, 4.28, 42.14], [-2.86, 6.43, 41.85], [-8.32, 6.43, 40.74], [-4.17, 0.86, 40.47], [-4.16, 5.18, 40.46], [-1.61, 6.43, 40.17], [-6.49, 6.45, 39.67], [-4.86, 6.43, 39.68], [-1.45, 6.43, 38.55], [-8.71, 6.41, 38.56], [-4.7, 6.42, 38.06], [-2.14, 5.19, 37.75], [-2.15, 0.87, 37.77], [-6.89, 6.43, 37.48], [-3.45, 6.43, 36.38], [-8.19, 0.86, 36.11], [-8.18, 5.18, 36.09], [-5.64, 6.43, 35.8], [-1.62, 6.45, 35.3], [-8.89, 6.43, 35.31], [-5.47, 6.43, 34.18], [-3.84, 6.41, 34.19], [-8.72, 6.43, 33.7], [-1.76, 1.78, 33.44], [-1.74, 4.29, 33.45], [-1.98, 6.43, 33.08], [-7.49, 6.45, 32.0], [-3.25, 0.85, 31.74], [-3.24, 5.18, 31.74], [-0.71, 6.49, 31.36], [-5.58, 6.42, 31.08], [-3.92, 6.41, 30.94], [-0.58, 6.48, 29.68], [-7.79, 6.46, 29.73], [-3.84, 6.41, 29.35], [-1.16, 5.1, 29.1], [-1.17, 1.0, 28.98], [-5.83, 6.39, 29.03]], "relaxed_positions_A": [[-1.49, 4.06, 6.75], [-3.52, 5.93, 7.44], [-4.31, 6.54, 8.39], [-2.17, 4.95, 7.89], [-1.15, 6.2, 8.64], [-3.75, 0.79, 9.1], [-2.9, 4.26, 9.29], [-1.25, 2.6, 9.57], [-2.23, 3.44, 10.27], [-4.48, 1.73, 10.32], [-3.24, 2.64, 11.01], [-1.5, 4.21, 11.3], [-0.73, 0.8, 11.54], [-3.45, 6.01, 11.81], [-4.45, 0.0, 12.53], [-2.22, 5.1, 12.53], [-0.99, 6.01, 13.27], [-3.71, 0.8, 13.53], [-2.96, 4.2, 13.76], [-1.23, 2.6, 14.02], [-2.22, 3.4, 14.76], [-4.45, 1.7, 14.76], [-3.22, 2.6, 15.49], [-1.49, 4.2, 15.75], [-0.73, 0.8, 15.99], [-3.46, 6.01, 16.25], [-4.45, 0.0, 16.98], [-2.22, 5.1, 16.98], [-0.99, 6.01, 17.71], [-3.71, 0.8, 17.97], [-2.96, 4.2, 18.21], [-1.23, 2.6, 18.47], [-2.22, 3.4, 19.2], [-4.45, 1.7, 19.2], [-3.22, 2.6, 19.94], [-1.49, 4.2, 20.2], [-0.73, 0.8, 20.44], [-3.46, 6.01, 20.69], [-4.45, 6.8, 21.43], [-2.23, 5.1, 21.42], [-1.0, 6.0, 22.15], [-3.71, 0.76, 22.45], [-2.98, 4.21, 22.64], [-1.2, 2.7, 22.91], [-2.22, 3.48, 23.68], [-4.38, 1.68, 23.7], [-3.17, 2.6, 24.39], [-1.57, 4.35, 24.61], [-0.77, 0.86, 24.81], [-3.37, 6.01, 25.63], [-4.63, 6.48, 25.75], [-2.13, 4.88, 26.15], [-0.89, 6.0, 26.46], [-2.48, 3.59, 27.06], [-5.94, 4.06, 6.75], [-7.97, 5.93, 7.44], [-8.76, 6.54, 8.39], [-6.61, 4.95, 7.89], [-5.6, 6.2, 8.64], [-8.19, 0.79, 9.1], [-7.35, 4.26, 9.29], [-5.69, 2.6, 9.57], [-6.68, 3.44, 10.27], [-0.03, 1.73, 10.32], [-7.69, 2.64, 11.01], [-5.95, 4.21, 11.3], [-5.18, 0.8, 11.54], [-7.9, 6.01, 11.81], [0.0, 0.0, 12.53], [-6.67, 5.1, 12.53], [-5.44, 6.01, 13.27], [-8.16, 0.8, 13.53], [-7.4, 4.2, 13.76], [-5.68, 2.6, 14.02], [-6.67, 3.4, 14.76], [0.0, 1.7, 14.76], [-7.66, 2.6, 15.49], [-5.94, 4.2, 15.75], [-5.18, 0.8, 15.99], [-7.9, 6.01, 16.25], [0.0, 0.0, 16.98], [-6.67, 5.1, 16.98], [-5.44, 6.01, 17.71], [-8.16, 0.8, 17.97], [-7.4, 4.2, 18.21], [-5.68, 2.6, 18.47], [-6.67, 3.4, 19.2], [-8.89, 1.7, 19.2], [-7.66, 2.6, 19.94], [-5.94, 4.2, 20.2], [-5.18, 0.8, 20.44], [-7.9, 6.01, 20.69], [-0.01, 6.8, 21.42], [-6.67, 5.1, 21.42], [-5.45, 6.0, 22.15], [-8.18, 0.81, 22.4], [-7.37, 4.15, 22.63], [-5.63, 2.57, 23.01], [-6.63, 3.41, 23.68], [-8.88, 1.77, 23.59], [-7.64, 2.59, 24.37], [-5.99, 4.28, 24.65], [-5.06, 0.73, 24.96], [-7.78, 6.28, 25.15], [-0.16, 6.61, 25.48], [-6.9, 4.95, 25.95], [-5.59, 5.95, 26.61], [-7.79, 4.05, 26.92], [-4.94, 3.02, 49.12], [-5.17, 0.99, 49.23], [-5.17, 5.06, 49.23], [-6.94, 3.02, 48.84], [-2.97, 3.02, 48.49], [-1.28, 3.02, 48.56], [-6.86, 3.02, 47.25], [-5.19, 3.02, 47.12], [-1.15, 3.02, 46.87], [-7.52, 1.77, 46.46], [-7.53, 4.27, 46.47], [-3.26, 3.02, 46.19], [-8.79, 3.02, 45.11], [-4.57, 4.26, 44.78], [-4.58, 1.77, 44.78], [-2.05, 3.02, 44.52], [-6.93, 3.04, 44.02], [-5.3, 3.02, 44.03], [-1.88, 3.02, 42.9], [-0.25, 3.0, 42.91], [-5.13, 3.01, 42.41], [-7.02, 5.18, 42.1], [-7.04, 0.87, 42.12], [-7.32, 3.02, 41.83], [-3.89, 3.02, 40.73], [-8.63, 4.26, 40.46], [-8.62, 1.77, 40.44], [-6.08, 3.02, 40.15], [-2.06, 3.04, 39.65], [-0.43, 3.02, 39.66], [-5.91, 3.02, 38.53], [-4.28, 3.0, 38.54], [-0.26, 3.01, 38.04], [-6.6, 1.78, 37.73], [-6.62, 4.27, 37.75], [-2.45, 3.02, 37.46], [-7.91, 3.02, 36.36], [-3.76, 4.26, 36.09], [-3.75, 1.77, 36.07], [-1.21, 3.02, 35.78], [-6.08, 3.04, 35.28], [-4.46, 3.02, 35.29], [-1.04, 3.02, 34.16], [-8.31, 3.0, 34.17], [-4.31, 3.02, 33.66], [-6.22, 5.18, 33.4], [-6.21, 0.86, 33.4], [-6.46, 3.03, 33.08], [-3.08, 3.01, 32.0], [-7.73, 4.28, 31.72], [-7.73, 1.78, 31.72], [-5.23, 2.99, 31.31], [-1.18, 3.03, 31.07], [-8.42, 3.03, 30.95], [-5.06, 2.99, 29.65], [-3.38, 2.98, 29.76], [-8.34, 3.02, 29.35], [-5.6, 1.64, 28.91], [-5.61, 4.35, 28.96], [-1.44, 3.03, 29.03], [-0.49, 6.42, 49.12], [-0.72, 4.39, 49.23], [-0.72, 1.65, 49.23], [-2.5, 6.42, 48.84], [-7.42, 6.42, 48.49], [-5.73, 6.42, 48.56], [-2.41, 6.42, 47.25], [-0.74, 6.42, 47.12], [-5.59, 6.42, 46.87], [-3.07, 5.17, 46.46], [-3.08, 0.87, 46.47], [-7.71, 6.42, 46.19], [-4.34, 6.42, 45.11], [-0.13, 0.86, 44.78], [-0.14, 5.17, 44.78], [-6.5, 6.42, 44.52], [-2.48, 6.44, 44.02], [-0.85, 6.42, 44.03], [-6.33, 6.42, 42.9], [-4.7, 6.4, 42.91], [-0.68, 6.42, 42.41], [-2.58, 1.78, 42.1], [-2.59, 4.27, 42.12], [-2.87, 6.42, 41.83], [-8.33, 6.42, 40.73], [-4.18, 0.85, 40.46], [-4.17, 5.17, 40.44], [-1.63, 6.42, 40.15], [-6.51, 6.44, 39.65], [-4.88, 6.42, 39.66], [-1.46, 6.42, 38.53], [-8.73, 6.4, 38.54], [-4.71, 6.42, 38.04], [-2.15, 5.18, 37.73], [-2.17, 0.87, 37.75], [-6.9, 6.42, 37.46], [-3.47, 6.42, 36.36], [-8.21, 0.85, 36.09], [-8.2, 5.17, 36.07], [-5.66, 6.42, 35.78], [-1.64, 6.44, 35.28], [-8.9, 6.42, 35.29], [-5.49, 6.42, 34.16], [-3.86, 6.4, 34.17], [-8.75, 6.42, 33.67], [-1.77, 1.78, 33.41], [-1.76, 4.27, 33.41], [-2.01, 6.42, 33.09], [-7.52, 6.43, 32.01], [-3.27, 0.85, 31.72], [-3.26, 5.16, 31.72], [-0.74, 6.46, 31.31], [-5.6, 6.42, 31.06], [-3.93, 6.41, 30.93], [-0.61, 6.45, 29.64], [-7.82, 6.44, 29.65], [-3.84, 6.4, 29.33], [-1.21, 5.1, 28.98], [-1.19, 0.98, 28.92], [-5.85, 6.4, 29.06]], "largest_force_eV_per_A": 0.057}, "notes_on_the_results": {"warnings": ["In the slab of HfSiO₄, the elements' potentials have shifted from the bulk's by amounts that differ by 0.28 eV, and their mean places its edges."]}, "run_times": ["structure search with the learned potential PET-MAD and D3 (228 atoms): 740 s on 16 vCPUs (AMD EPYC).", "r²SCAN+rVV10 potentials and edges of a bulk crystal in our DFT code, 2 runs (6 to 12 atoms): 5 to 7 s each on 16 vCPUs (AMD EPYC).", "HSE06 band edges of a bulk crystal in our DFT code, 2 runs (6 to 12 atoms): 12 to 29 s each on 16 vCPUs (Intel Xeon).", "r²SCAN+rVV10 relaxation of a slab in our DFT code, 3 runs (108 to 228 atoms): 98 to 658 s each on 16 vCPUs (AMD EPYC).", "r²SCAN+rVV10 single point of a slab in our DFT code, 3 runs (108 to 228 atoms): 76 to 355 s each on 16 vCPUs (AMD EPYC, Intel Xeon)."]}